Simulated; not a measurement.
{"formula": "GdSc3(BO3)4", "space_group": "R32", "property": "effective masses", "method": {"name": "r²SCAN without spin–orbit coupling or phonons, as the bare bands' conductivity masses, averaged over each edge's carriers at 300 K", "program": "The DFT code and BoltzTraP2 26.3.1"}, "notes": ["A carrier's mass is the harmonic mean over directions.", "The distance to the next band is the least at one k-point, among the states within 0.1 eV of the edge.", "A density-of-states mass is that of one band with both spins which would hold as many carriers.", "Spin–orbit coupling on its heavy atoms can change the masses markedly.", "The moments are held in their order, which a real crystal may have lost at 300 K. Another order, even of nearly the same energy, can halve or double a heavy mass.", "Values are capped at 50 mₑ. A heavier mass is only rough, and the interpolation's noise can make it far too light.", "Coordinates of k are in the reciprocal axes of the conventional cell.", "The remaining notes are on the crystal's structure and ground state.", "The gap in r²SCAN is typically 20 to 30% too narrow, by our tests.", "r²SCAN can choose the wrong magnetic order, or give one to a crystal that really has none."], "caution": "Some of these results are doubtful; see the notes after them.", "structure": {"cell": {"a": 9.769, "c": 7.892}, "sites": [["Gd", "3a", 0, 0, 0], ["Sc", "9d", 0.546, 0, 0], ["B", "3b", 0, 0, 0.5], ["B", "9e", 0.4532, 0, 0.5], ["O", "9e", 0.5935, 0, 0.5], ["O", "9e", 0.8595, 0, 0.5], ["O", "18f", 0.0176, 0.2074, 0.1772]], "relaxed_in": "r²SCAN", "starting_structure": "a guess, made by putting other elements into another crystal's structure, and relaxing or resizing it with learned potentials"}, "values": {"electron_mass_mₑ": "over 50", "electron_masses_by_direction_mₑ": {"in the ab plane": "over 50", "along c": "over 50"}, "electron_density_of_states_mass_mₑ": 29, "effective_density_of_conduction_states_at_300_K_per_cm3": 4e+21, "conduction_bottom_at": "Γ", "distance_to_the_next_conduction_band_of_its_spin_eV": 0.0, "distance_to_the_conduction_bottom_of_the_other_spin_eV": 1.07, "hole_mass_mₑ": 3.2, "hole_masses_by_direction_mₑ": {"in the ab plane": 3.2, "along c": 3.3}, "hole_density_of_states_mass_mₑ": 2.3, "effective_density_of_valence_states_at_300_K_per_cm3": 8.8e+19, "valence_top_at": "Γ", "distance_to_the_next_valence_band_of_its_spin_eV": 0.18, "distance_to_the_valence_top_of_the_other_spin_eV": 0.01}, "ground_state": {"method": "r²SCAN", "program": "dft", "energy_above_hull_meV_per_atom": 8, "magnetic_order": "ferromagnetic", "kind_of_order_is_decided_in_this_method": false}, "notes_on_the_results": {"notes": ["Electrons, whose edge lies at Γ: 240 mₑ in the ab plane and 520 along c, with a harmonic mean of 290. Their density-of-states mass, that of one band with both spins which would hold as many carriers as all their valleys do, is 29.2 mₑ. At the edge's own wavevector, the next band of its spin lies 0.03 eV higher. Among the states within 0.1 eV of the edge, that vertical distance falls to zero. The other spin's edge lies about 1.07 eV higher.", "HSE06 puts the conduction bottom near zone-boundary point k = (1, 0, 0), so the electrons' masses may differ from these.", "The remaining notes are on the crystal's structure and ground state.", "Learned potentials relaxed some other structures of this formula and put them higher, and DFT didn't calculate them, so one may still be lower.", "The magnetic order is undecided, since the lowest states are too close to rank with confidence."], "on_the_method": {"known_error": "We have no test on magnets or on bands as narrow as its electrons' and holes', whose masses depend strongly on the functional, and whose real carriers often hop as small polarons."}}, "run_times": {"this_property": ["r²SCAN single point with band energies, 4 runs (20 atoms, 6×6×6 k-mesh, spin-polarised): from 26 s (bands at 40 k-points) to 2.1 min (bands at 320 k-points) on 16 vCPUs (Intel Xeon), summing to 4.1 min.", "BoltzTraP2, band interpolation and Boltzmann transport (20 atoms, 13 bands, 97 irreducible k-points): 12 s on 4 vCPUs (Intel Xeon).", "Together these used 66 vCPU-minutes."]}}